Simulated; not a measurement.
{"formula": "MnPd2Pt5", "space_group": "I4/mmm", "property": "magnetic ground state among collinear orders", "method": {"name": "r²SCAN", "program": "dft", "known_error": "On metals of V to Ni other than oxides and halides in our tests, it told rightly whether a magnet has a net moment or is an antiferromagnet in 82 of 96, made strong magnets' net moments 14% too large on average, and gave moments to 13 of 22 that have no magnetic order. Its competing phases and elements may have used any of our builds. Put on one zero, their energies agreed within 0.13 meV per atom in nine of ten, but about one magnetic run in fifty ended in another state."}, "notes": ["The moments are spins alone, and a site's is that within a sphere whose radius is about 0.4 of its atom's shortest bond.", "A label such as Pt1 counts that element's sites, in the structure's order.", "The values with spin–orbit coupling rest on a further run, with no atom moved and the spins started along c. All the others leave it out.", "The polarisation is averaged over about 0.1 eV.", "Moments that are too large can reverse the polarisation's sign, as they do in iron.", "In our tests r²SCAN made most magnetic metals' net moments too large, a few by over half. A weak moment can be several times too large, and even a large one may not be real."], "caution": "Some of these results are doubtful; see the notes after them.", "values": {"magnetic_order": "ferromagnetic", "kind_of_order_is_decided_in_this_method": true, "net_moment_μB_per_formula_unit": 5.39, "magnetisation_T": 0.52, "site_moments_μB": {"Mn": 4.07, "Pd": 0.16, "Pt1": 0.26, "Pt2": 0.19}, "spin_polarisation_at_fermi_level_percent": 13, "with_spin_orbit": {"sizes_of_spin_moments_μB": {"Mn": 4.06, "Pd": 0.17, "Pt": 0.2}, "net_spin_moment_μB_per_formula_unit": 5.4}, "without_it_on_the_same_k_points": {"sizes_of_spin_moments_μB": {"Mn": 4.08, "Pd": 0.2, "Pt": 0.23}, "net_spin_moment_μB_per_formula_unit": 5.61}, "list_of_orders": [{"order": "parallel spins", "energy_meV_per_magnetic_atom": 0}, {"order": "spins opposed in none of the Mn–Mn pairs at 3.90 Å and half at 8.36 Å", "energy_meV_per_magnetic_atom": 14.1}, {"order": "spins opposed in half of the Mn–Mn pairs at 3.90 Å and half at 8.36 Å", "energy_meV_per_magnetic_atom": 15.9}, {"order": "spins opposed in none of the Mn–Mn pairs at 3.90 Å and all at 8.36 Å", "energy_meV_per_magnetic_atom": 21}, {"order": "spins opposed in all of the Mn–Mn pairs at 3.90 Å and half at 8.36 Å", "energy_meV_per_magnetic_atom": 76}]}, "structure": {"cell": {"a": 3.904, "c": 15.776}, "sites": [["Mn", "2a", 0, 0, 0], ["Pd", "4e", 0, 0, 0.2533], ["Pt", "2b", 0, 0, 0.5], ["Pt", "8g", 0, 0.5, 0.1224]], "relaxed_in": "r²SCAN", "starting_structure": "a guess, made by putting other elements into another crystal's structure, and relaxing or resizing it with learned potentials"}, "ground_state": {"method": "r²SCAN", "program": "dft", "energy_above_hull_meV_per_atom": 0}, "notes_on_the_results": {"notes": ["By their coarse meshes of k-points, the list's energies can be several meV off.", "This is the lowest state found from five collinear starts. The list's distances and energies, per Mn, are from rougher runs with fewer k-points, on the structure relaxed from parallel spins. With the full k-points, and relaxed only where that promised a gain, the best other state of short period (spins opposed in half of the pairs at 3.90 Å and half at 8.36 Å) lies 23 meV per Mn higher. An order that turns over less often, as with two layers up and two down, or unevenly, as with one spin in four, lies closer to parallel spins, at +18.1 meV per Mn with the full k-points, but isn't counted as the best other state."]}}